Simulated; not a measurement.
{"step": "CH2OH* → CH2* + OH*", "face": "ε-TaN(10-11)", "method": "r²SCAN+rVV10 single points in two plane-wave PAW programs, our DFT code and VASP 6.6.1 (at 600 eV, mostly on its GW or hard potentials, with real-space projectors and from a rough start in RPBE), on a saddle and the minima on its two sides, as rev-vdW-DF2 made them from a learned potential's path. They share the slab of 96 atoms, the k-mesh and the smearing. Both values are without spin, so that they can be compared. rev-vdW-DF2 found no moment at the saddle, though r²SCAN may have a lower, magnetic state. The minima needn't be the lowest states of the reactants and products, and a star marks what is adsorbed. This tests the programs, and says nothing of the functional's own error.", "bonded": {"before": "C to 2 Ta; O to 1 Ta", "top": "C to 2 Ta; O to 1 Ta", "after": "C to 2 Ta; O to 1 Ta"}, "top_above_the_minimum_before_it_eV": {"our DFT code": 0.461, "VASP": 0.461, "difference": "0.000 eV, 0.0% of their mean size"}, "top_above_the_minimum_after_it_eV": {"our DFT code": 1.317, "VASP": 1.306, "difference": "0.011 eV, 0.8% of their mean size"}, "run_times": ["r²SCAN+rVV10 single point on a slab in our DFT code, with a search for lower electronic states, 3 runs (101 atoms): 413 to 981 s each on 16 vCPUs (AMD EPYC, Intel Xeon)."]}